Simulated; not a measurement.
{"series": "Adsorption of ZnEt2 on monoclinic ZrO₂(001)", "what_changes": "how the surface is ended", "about": "These values are gathered from the members' own records, and the series may have further members that aren't given here. A pair of members is compared in the methods that have both. The methods disagree on it if two put it in opposite orders, each by more than any stated margin, and it's otherwise too close to tell if one is within that margin. Signs are counted likewise. A percentage is null where the mean size is within the margin. Agreement between methods doesn't show that they're right.", "quantities": [{"quantity": "adsorption energy, in eV", "methods_and_checks": ["Plane-wave PAW DFT, with one adsorbate in a periodic slab's cell. A learned potential proposed the poses, r²SCAN+rVV10 relaxed the best, and the other functionals took its lowest structure, which they relaxed again on metals and left as it was elsewhere, so another form may be lower in them. Each value is for the lowest structure found in which the adsorbate stays whole, counted from the clean slab and the free adsorbate, and is negative for binding. A member that reacted in every start, or in effect in its lowest structure, is missing. Reactions weren't searched for and no barrier was calculated, so a member with no remark on a lower product may be only metastable too. Members can also differ in their cell, as each one's coverage shows, and unlike surfaces in their slab's thickness and in how fully they're ended."], "members": [{"member": "bare monoclinic ZrO₂(001)", "note": "0.9 per nm²; C bonded to the surface's Zr at 2.54 Å; counted from a metastable form of the clean slab; its class is unchecked against measurements", "r²SCAN+rVV10": -1.87, "rev-vdW-DF2": -1.26, "RPBE-D3": -0.91, "HSE06-D3": -1.92, "ωB97M-V": -1.89}, {"member": "fluorinated monoclinic ZrO₂(001), with 7.5 bridging F per nm²", "note": "0.9 per nm²; Zn bonded to the surface's O at 2.08 Å; its class is unchecked against measurements", "r²SCAN+rVV10": -1.22, "rev-vdW-DF2": -0.84, "RPBE-D3": -0.72, "HSE06-D3": -1.25, "ωB97M-V": -1.23}, {"member": "hydroxylated monoclinic ZrO₂(001), with 7.5 bridging OH per nm²", "note": "0.9 per nm²; Zn bonded to the surface's O at 2.18 Å; its class is unchecked against measurements", "r²SCAN+rVV10": -1.17, "rev-vdW-DF2": -0.8, "RPBE-D3": -0.93, "HSE06-D3": -1.21, "ωB97M-V": -1.2}], "agreement": {"margin": 0.05, "all methods": {"on_each_member's_sign": {"agree": 3, "disagree": 0}, "on_each_pair's_order": {"agree": 1, "disagree": 0, "too_close_to_tell": 2}}, "rev-vdW-DF2 against r²SCAN+rVV10": {"on_each_member's_sign": {"agree": 3, "disagree": 0}, "on_each_pair's_order": {"agree": 2, "disagree": 0, "too_close_to_tell": 1}, "mean_difference": 0.453, "mean_absolute_difference_as_percent_of_the_mean_size": 31.9, "mean_absolute_difference_in_changes_between_members_as_percent_of_their_mean_size": 34.3}, "RPBE-D3 against r²SCAN+rVV10": {"on_each_member's_sign": {"agree": 3, "disagree": 0}, "on_each_pair's_order": {"agree": 1, "disagree": 0, "too_close_to_tell": 2}, "mean_difference": 0.567, "mean_absolute_difference_as_percent_of_the_mean_size": 39.9, "mean_absolute_difference_in_changes_between_members_as_percent_of_their_mean_size": 102.9}, "HSE06-D3 against r²SCAN+rVV10": {"on_each_member's_sign": {"agree": 3, "disagree": 0}, "on_each_pair's_order": {"agree": 2, "disagree": 0, "too_close_to_tell": 1}, "mean_difference": -0.04, "mean_absolute_difference_as_percent_of_the_mean_size": 2.8, "mean_absolute_difference_in_changes_between_members_as_percent_of_their_mean_size": 2.9}, "ωB97M-V against r²SCAN+rVV10": {"on_each_member's_sign": {"agree": 3, "disagree": 0}, "on_each_pair's_order": {"agree": 2, "disagree": 0, "too_close_to_tell": 1}, "mean_difference": -0.02, "mean_absolute_difference_as_percent_of_the_mean_size": 1.4, "mean_absolute_difference_in_changes_between_members_as_percent_of_their_mean_size": 2.9}}}]}